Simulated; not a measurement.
{"material": "R-3c AlF₃(01-12) on P6₃mc AlN(10-10)", "family": "junctions of semiconductors and insulators", "design": {"substrate": "AlN", "film": "AlF3", "fit": 1}, "method": "One abrupt interface between two stoichiometric slabs in vacuum, at 0 K, with the film strained to the substrate. Indices are on the axes of each space group's standard setting. Each crystal was relaxed beforehand in r²SCAN+rVV10 in VASP. The learned potential PET-MAD ranked its faces and endings, and with D3 chose the arrangement, and but for magnetic metals and some other magnets set the film's thinning and inner displacements and each slab's far face, which DFT holds as they are. r²SCAN+rVV10 in our DFT code (PAW, 480 eV, dipole correction) relaxed up to 6 Å on each side of the interface, and the same atoms of each slab alone, for up to three pairs of endings. The values are those of the pair with the highest work of separation less the cost of its two cuts, which is the potential's less what the bare slabs gain in DFT. Band edges are those of the unstrained bulk crystals in HSE06, plus any spin–orbit shift from r²SCAN in VASP, lined up by the atoms' potentials in each slab's middle, and followed to the interface along any field there.", "check_against_measurements": {"summary": "The valence offsets were compared with published measurements on 103 pairs, whatever face was measured, and the conduction offsets on 40, many of them derived from measured gaps. They were 0.91 and 0.93 eV off (root mean square). Half of the valence offsets were within 0.38 eV, but 19 missed by over 1 eV, and the worst by 3.9 eV. Sorted afterwards, those with a face that is said to be made neutral by a partly filled plane, or with a warning of a field, did no better than predicting no change, and those with a gap of over 6 eV were about 1.2 eV off. The work and the dipole are unchecked. About a fifth of the library was added after this comparison: most of its magnets, ordered alloys and semimetals, every crystal of over 24 atoms, and those with Pr, Nd or a noble gas.", "properties": {"valence offset": {"bar": "missed, with a mean error in a change of 0.92 eV, against a bar of 0.35 and 1.76 for predicting no change", "least_change_taken_as_resolved": "0.95 eV"}, "conduction offset": {"bar": "missed, with a mean error in a change of 0.70 eV, against a bar of 0.35 and 1.42 for predicting no change", "least_change_taken_as_resolved": "0.95 eV"}}}, "known_limit": "Our DFT code often warns that a k-mesh, which is shifted off Γ, lacks the crystal's symmetry. For 107 bulk crystals with that warning, the HSE06 gaps were within 0.1 eV of VASP's. Its effect on the slabs is untested.", "warnings": ["Nothing tests how far the two crystals would react in time, or whether this interface could be grown. Other faces, endings or oxygen contents can give very different values."], "caution": "Some of these results are doubtful; see the notes after them.", "substrate": {"formula": "AlN", "space_group": "P6_3mc", "lattice_lengths_A": [3.102, 3.102, 4.972], "face": "(10-10)", "cells_in_the_ending": 1, "outer_planes_before_relaxing": "AlN, AlN at 0.9 Å, AlN at 2.7 Å", "on_the_relaxed_bare_face": "each element's outermost atom lies at a depth of 0.0 Å for N and 0.2 Å for Al", "hse06_gap_eV": 5.64, "r2scan_rvv10_gap_without_spin_orbit_coupling_eV": 4.88, "spin_orbit_coupling_included": false, "bare_ionisation_energy_eV": 6.85, "bare_electron_affinity_eV": 1.21}, "film": {"formula": "AlF3", "space_group": "R-3c", "lattice_lengths_A": [4.795, 4.795, 12.48], "face": "(01-12)", "cells_in_the_ending": 1, "outer_planes_before_relaxing": "F, F₂ at 1.4 Å, Al₂ at 1.7 Å, F₂ at 2.1 Å (the cut goes through a plane of F₂, and leaves it partly filled, with F)", "on_the_relaxed_bare_face": "each element's outermost atom lies at a depth of 0.0 Å for F and 1.6 Å for Al", "note": "The lattice lengths are the unstrained crystal's, and the bare levels the strained film's.", "hse06_gap_eV": 10.75, "r2scan_rvv10_gap_without_spin_orbit_coupling_eV": 9.22, "spin_orbit_coupling_included": false, "bare_ionisation_energy_eV": 13.55, "bare_electron_affinity_eV": 2.81}, "fit": "2 cells of AlF₃(01-12) on 3 of AlN(10-10), with [01-1-1] along [0001], in 46.3 Å² and 180 atoms; the film is strained by −0.5% and −3.0% in the plane and −0.7% along its normal", "values": {"valence_offset_eV": -4.44, "conduction_offset_eV": 0.66, "work_of_separation_J_per_m2": 1.38, "shortest_distance_across_A": 1.75, "interface_dipole_eV": 2.26, "alignment": "straddling (type I), with the lower conduction edge in AlN and the higher valence edge in AlN"}, "standard_errors": {}, "definitions": {"valence_offset_eV": "The film's valence edge less the substrate's.", "conduction_offset_eV": "The film's conduction edge less the substrate's.", "work_of_separation_J_per_m2": "The energy to part the interface into two relaxed slabs, with the film still strained.", "shortest_distance_across_A": "The shortest distance between an atom of the substrate and one of the film.", "interface_dipole_eV": "How far joining raises the film's levels against the substrate's, from where a common vacuum level puts them."}, "search": ["the learned potential PET-MAD, with D3's dispersion, relaxed 32 placings, and has a work of separation of 1.47 J/m² for this one", "AlN ends, before relaxing and in one cell of its face, in AlN, AlN at 0.9 Å, AlN at 2.7 Å", "AlF₃ ends, before relaxing and in one cell of its face, in F, F₂ at 1.4 Å, Al₂ at 1.7 Å, F₂ at 2.1 Å (the cut goes through a plane of F₂, and leaves it partly filled, with F)"], "other_endings": [], "bonding": "shortest distance across 1.75 Å (F–Al, the film's atom first); contacts within 1.17 times their covalent radii and 0.7 Å of both atoms' shortest: F–Al 4.3 per nm² at 1.75–1.77 Å, Al–N 2.2 per nm² at 1.95 Å", "structure": {"cell_A": [[0.0, 4.972, 0.0], [-9.305, 0.0, 0.0], [0.0, 0.0, 53.76]], "symbols": "Al N Al N Al N Al N Al N Al N Al N Al N Al N Al N Al N Al N Al N Al N Al N Al N Al N Al N Al N Al N Al N Al N Al N Al N Al N Al N Al N Al N Al N Al N Al N Al N Al N Al N Al N Al N Al N Al N Al N Al N Al N Al N F F F Al Al F F F F F F Al Al F F F F F F Al Al F F F F F F Al Al F F F F F F Al Al F F F F F F Al Al F F F F F F Al Al F F F F F F Al Al F F F F F F Al Al F F F F F F Al Al F F F F F F Al Al F F F F F F Al Al F F F", "substrate_atoms": 84, "positions_from_the_learned_potential_A": [[-3.1, 4.84, 7.61], [-3.1, 3.09, 7.42], [-4.65, 2.5, 8.18], [-4.65, 0.6, 8.25], [-4.65, 4.95, 10.09], [-4.65, 3.06, 10.06], [-6.2, 2.49, 10.94], [-6.2, 0.59, 10.94], [-3.1, 4.96, 12.74], [-3.1, 3.07, 12.74], [-4.65, 2.48, 13.63], [-4.65, 0.58, 13.63], [-4.65, 4.96, 15.42], [-4.65, 3.07, 15.42], [-6.2, 2.48, 16.32], [-6.2, 0.58, 16.32], [-3.1, 4.96, 18.11], [-3.1, 3.07, 18.11], [-4.65, 2.48, 19.0], [-4.65, 0.58, 19.0], [-4.64, 0.01, 20.82], [-4.64, 3.08, 20.8], [-6.2, 2.48, 21.67], [-6.19, 0.59, 21.66], [-3.12, 0.01, 23.64], [-3.08, 3.08, 23.51], [-4.68, 2.41, 24.26], [-4.66, 0.62, 24.36], [-0.0, 4.84, 7.61], [-0.0, 3.09, 7.42], [-1.55, 2.5, 8.18], [-1.55, 0.6, 8.25], [-1.55, 4.95, 10.09], [-1.55, 3.06, 10.06], [-3.1, 2.49, 10.94], [-3.1, 0.59, 10.94], [-0.0, 4.96, 12.74], [-0.0, 3.07, 12.74], [-1.55, 2.48, 13.63], [-1.55, 0.58, 13.63], [-1.55, 4.96, 15.42], [-1.55, 3.07, 15.42], [-3.1, 2.48, 16.32], [-3.1, 0.58, 16.32], [-0.0, 4.96, 18.11], [-0.0, 3.07, 18.11], [-1.55, 2.48, 19.0], [-1.55, 0.58, 19.0], [-1.56, 4.97, 20.8], [-1.57, 3.07, 20.77], [-3.1, 2.48, 21.68], [-3.07, 0.59, 21.77], [-9.27, 4.97, 23.53], [-0.05, 3.09, 23.35], [-1.53, 2.37, 24.1], [-1.48, 0.61, 24.64], [-6.21, 4.84, 7.61], [-6.2, 3.09, 7.42], [-7.75, 2.5, 8.18], [-7.76, 0.6, 8.25], [-7.76, 4.95, 10.09], [-7.76, 3.06, 10.06], [-0.0, 2.49, 10.94], [-0.0, 0.59, 10.94], [-6.2, 4.96, 12.74], [-6.2, 3.07, 12.74], [-7.75, 2.48, 13.63], [-7.75, 0.58, 13.63], [-7.75, 4.96, 15.42], [-7.75, 3.07, 15.42], [-9.3, 2.48, 16.32], [-9.3, 0.58, 16.32], [-6.2, 4.96, 18.11], [-6.2, 3.07, 18.11], [-7.75, 2.48, 19.0], [-7.75, 0.58, 19.0], [-7.75, 0.01, 20.81], [-7.75, 3.08, 20.78], [-0.01, 2.47, 21.6], [-0.03, 0.59, 21.69], [-6.19, 0.02, 23.53], [-6.2, 3.1, 23.46], [-7.78, 2.4, 24.13], [-7.75, 0.63, 24.23], [-5.5, 1.91, 46.34], [-2.91, 2.81, 45.04], [-2.44, 0.28, 45.09], [-6.08, 1.77, 44.78], [-3.71, 4.23, 44.43], [-4.69, 0.7, 44.25], [-5.18, 3.29, 44.23], [-3.13, 4.13, 42.8], [-1.93, 1.64, 42.94], [-5.17, 0.01, 41.56], [-4.61, 2.5, 41.56], [-3.74, 4.0, 41.11], [-6.07, 1.52, 41.19], [-2.29, 3.02, 40.75], [-2.85, 0.53, 40.75], [-5.52, 1.41, 39.43], [-4.27, 3.9, 39.43], [-2.85, 2.3, 38.11], [-2.29, 4.78, 38.1], [-6.06, 1.32, 37.71], [-3.73, 3.8, 37.71], [-4.62, 0.33, 37.32], [-5.17, 2.82, 37.32], [-3.19, 3.7, 36.0], [-1.95, 1.22, 35.99], [-5.17, 4.59, 34.67], [-4.62, 2.1, 34.67], [-3.73, 3.6, 34.28], [-6.06, 1.12, 34.28], [-2.29, 2.62, 33.88], [-2.85, 0.14, 33.88], [-5.52, 1.02, 32.56], [-4.27, 3.51, 32.56], [-2.86, 1.85, 31.22], [-2.27, 4.34, 31.22], [-6.05, 0.88, 30.91], [-3.71, 3.36, 30.86], [-4.62, 4.87, 30.44], [-5.16, 2.38, 30.42], [-3.12, 3.23, 29.11], [-1.85, 0.76, 29.03], [-5.11, 4.13, 27.95], [-4.53, 1.55, 27.84], [-3.71, 3.12, 27.46], [-1.4, 0.61, 26.64], [-2.36, 2.16, 26.72], [-2.87, 4.6, 26.89], [-4.58, 3.06, 25.89], [-0.85, 1.91, 46.34], [-7.56, 2.81, 45.04], [-7.09, 0.28, 45.09], [-1.43, 1.77, 44.78], [-8.36, 4.23, 44.43], [-0.04, 0.7, 44.25], [-0.53, 3.29, 44.23], [-7.78, 4.13, 42.8], [-6.58, 1.64, 42.94], [-0.52, 0.01, 41.56], [-9.27, 2.5, 41.56], [-8.39, 4.0, 41.11], [-1.41, 1.52, 41.19], [-6.94, 3.02, 40.75], [-7.5, 0.53, 40.75], [-0.86, 1.41, 39.43], [-8.93, 3.9, 39.43], [-7.5, 2.3, 38.11], [-6.95, 4.78, 38.1], [-1.41, 1.32, 37.71], [-8.38, 3.8, 37.71], [-9.27, 0.33, 37.32], [-0.52, 2.82, 37.32], [-7.84, 3.7, 36.0], [-6.6, 1.22, 35.99], [-0.52, 4.59, 34.67], [-9.27, 2.1, 34.67], [-8.38, 3.6, 34.28], [-1.41, 1.12, 34.28], [-6.94, 2.62, 33.88], [-7.5, 0.14, 33.88], [-0.86, 1.02, 32.56], [-8.93, 3.51, 32.56], [-7.5, 1.87, 31.26], [-6.93, 4.32, 31.23], [-1.41, 0.88, 30.75], [-8.41, 3.37, 30.87], [-9.23, 4.88, 30.43], [-0.53, 2.41, 30.44], [-7.96, 3.2, 29.07], [-6.66, 0.77, 29.23], [-0.48, 4.16, 27.28], [-0.03, 1.63, 27.3], [-8.31, 3.12, 27.35], [-6.01, 0.63, 27.63], [-6.81, 2.09, 27.09], [-7.31, 4.61, 27.06], [-8.39, 3.11, 25.62]], "relaxed_positions_A": [[-3.1, 4.84, 7.61], [-3.1, 3.09, 7.42], [-4.65, 2.5, 8.18], [-4.65, 0.6, 8.25], [-4.65, 4.95, 10.09], [-4.65, 3.06, 10.06], [-6.2, 2.49, 10.94], [-6.2, 0.59, 10.94], [-3.1, 4.96, 12.74], [-3.1, 3.07, 12.74], [-4.65, 2.48, 13.63], [-4.65, 0.58, 13.63], [-4.65, 4.96, 15.42], [-4.65, 3.07, 15.42], [-6.2, 2.48, 16.32], [-6.2, 0.58, 16.32], [-3.1, 4.96, 18.11], [-3.1, 3.07, 18.11], [-4.65, 2.48, 19.0], [-4.65, 0.58, 19.0], [-4.64, 0.01, 20.82], [-4.64, 3.08, 20.8], [-6.2, 2.48, 21.68], [-6.19, 0.59, 21.68], [-3.13, 0.0, 23.64], [-3.09, 3.08, 23.51], [-4.68, 2.4, 24.28], [-4.66, 0.61, 24.38], [-0.0, 4.84, 7.61], [-0.0, 3.09, 7.42], [-1.55, 2.5, 8.18], [-1.55, 0.6, 8.25], [-1.55, 4.95, 10.09], [-1.55, 3.06, 10.06], [-3.1, 2.49, 10.94], [-3.1, 0.59, 10.94], [0.0, 4.96, 12.74], [0.0, 3.07, 12.74], [-1.55, 2.48, 13.63], [-1.55, 0.58, 13.63], [-1.55, 4.96, 15.42], [-1.55, 3.07, 15.42], [-3.1, 2.48, 16.32], [-3.1, 0.58, 16.32], [0.0, 4.96, 18.11], [0.0, 3.07, 18.11], [-1.55, 2.48, 19.0], [-1.55, 0.58, 19.0], [-1.56, 4.97, 20.81], [-1.57, 3.07, 20.78], [-3.11, 2.48, 21.68], [-3.07, 0.58, 21.77], [-9.26, 4.97, 23.53], [-0.05, 3.09, 23.36], [-1.53, 2.36, 24.09], [-1.48, 0.6, 24.64], [-6.21, 4.84, 7.61], [-6.2, 3.09, 7.42], [-7.75, 2.5, 8.18], [-7.76, 0.6, 8.25], [-7.76, 4.95, 10.09], [-7.76, 3.06, 10.06], [-0.0, 2.49, 10.94], [-0.0, 0.59, 10.94], [-6.2, 4.96, 12.74], [-6.2, 3.07, 12.74], [-7.75, 2.48, 13.63], [-7.75, 0.58, 13.63], [-7.75, 4.96, 15.42], [-7.75, 3.07, 15.42], [-9.3, 2.48, 16.32], [-9.3, 0.58, 16.32], [-6.2, 4.96, 18.11], [-6.2, 3.07, 18.11], [-7.75, 2.48, 19.0], [-7.75, 0.58, 19.0], [-7.75, 0.01, 20.81], [-7.75, 3.07, 20.79], [-0.01, 2.47, 21.6], [-0.03, 0.59, 21.7], [-6.2, 0.02, 23.55], [-6.2, 3.09, 23.47], [-7.78, 2.39, 24.14], [-7.75, 0.62, 24.26], [-5.5, 1.9, 46.39], [-2.91, 2.79, 45.09], [-2.44, 0.26, 45.14], [-6.08, 1.76, 44.83], [-3.71, 4.22, 44.48], [-4.69, 0.69, 44.3], [-5.19, 3.28, 44.28], [-3.13, 4.11, 42.85], [-1.93, 1.63, 42.99], [-5.17, -0.01, 41.61], [-4.62, 2.49, 41.61], [-3.74, 3.98, 41.16], [-6.07, 1.5, 41.24], [-2.3, 3.0, 40.8], [-2.85, 0.52, 40.8], [-5.52, 1.4, 39.48], [-4.28, 3.88, 39.48], [-2.85, 2.28, 38.15], [-2.3, 4.77, 38.15], [-6.06, 1.3, 37.76], [-3.73, 3.79, 37.76], [-4.62, 0.32, 37.37], [-5.18, 2.8, 37.37], [-3.19, 3.69, 36.04], [-1.95, 1.2, 36.04], [-5.17, 4.57, 34.72], [-4.62, 2.09, 34.72], [-3.73, 3.59, 34.33], [-6.06, 1.1, 34.33], [-2.3, 2.61, 33.93], [-2.85, 0.12, 33.93], [-5.52, 1.0, 32.61], [-4.28, 3.49, 32.61], [-2.86, 1.84, 31.29], [-2.28, 4.33, 31.29], [-6.05, 0.87, 30.95], [-3.7, 3.35, 30.89], [-4.62, 4.86, 30.49], [-5.16, 2.37, 30.47], [-3.12, 3.22, 29.16], [-1.88, 0.76, 29.12], [-5.09, 4.13, 27.99], [-4.53, 1.55, 27.88], [-3.69, 3.11, 27.48], [-1.39, 0.6, 26.59], [-2.35, 2.14, 26.76], [-2.84, 4.59, 26.92], [-4.56, 3.05, 25.92], [-0.85, 1.9, 46.39], [-7.56, 2.79, 45.09], [-7.09, 0.26, 45.14], [-1.43, 1.76, 44.83], [-8.37, 4.22, 44.48], [-0.04, 0.69, 44.3], [-0.54, 3.28, 44.28], [-7.78, 4.11, 42.85], [-6.59, 1.63, 42.99], [-0.52, -0.01, 41.61], [-9.27, 2.49, 41.61], [-8.39, 3.98, 41.16], [-1.42, 1.5, 41.24], [-6.95, 3.0, 40.8], [-7.5, 0.52, 40.8], [-0.87, 1.4, 39.48], [-8.93, 3.88, 39.48], [-7.5, 2.28, 38.15], [-6.95, 4.77, 38.15], [-1.41, 1.3, 37.76], [-8.39, 3.79, 37.76], [-9.27, 0.32, 37.37], [-0.52, 2.8, 37.37], [-7.85, 3.69, 36.04], [-6.6, 1.2, 36.04], [-0.52, 4.57, 34.72], [-9.27, 2.09, 34.72], [-8.39, 3.59, 34.33], [-1.41, 1.1, 34.33], [-6.95, 2.61, 33.93], [-7.5, 0.12, 33.93], [-0.87, 1.0, 32.61], [-8.93, 3.49, 32.61], [-7.5, 1.87, 31.29], [-6.94, 4.32, 31.27], [-1.42, 0.86, 30.8], [-8.42, 3.36, 30.9], [-9.23, 4.88, 30.48], [-0.54, 2.4, 30.5], [-8.0, 3.19, 29.1], [-6.65, 0.76, 29.27], [-0.48, 4.17, 27.28], [-0.04, 1.62, 27.31], [-8.32, 3.11, 27.37], [-6.0, 0.62, 27.67], [-6.82, 2.08, 27.14], [-7.3, 4.6, 27.12], [-8.36, 3.1, 25.64]], "largest_force_eV_per_A": 0.079}, "notes_on_the_results": {"warnings": ["AlF₃'s bare levels, and so the dipole, are those of its partly filled plane, and may be far from a real surface's. So may the line-up, where the crystals hardly bond."]}, "run_times": ["structure search with the learned potential PET-MAD and D3 (180 atoms): 547 s on 16 vCPUs (AMD EPYC).", "r²SCAN+rVV10 potentials and edges of a bulk crystal in our DFT code, 2 runs (4 to 8 atoms): 4 to 9 s each on 16 vCPUs (AMD EPYC).", "HSE06 band edges of a bulk crystal in our DFT code, 2 runs (4 to 8 atoms): 8 to 10 s each on 16 vCPUs (Intel Xeon).", "r²SCAN+rVV10 relaxation of a slab in our DFT code, 3 runs (84 to 180 atoms): 37 to 324 s each on 16 vCPUs (AMD EPYC).", "r²SCAN+rVV10 single point of a slab in our DFT code, 3 runs (84 to 180 atoms): 12 to 63 s each on 16 vCPUs (AMD EPYC)."]}